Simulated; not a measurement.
{"formula": "SrCaAg", "space_group": "Pnma", "property": "orbital make-up of the electronic states", "method": {"name": "r²SCAN, with Löwdin's projections of the states", "program": "our DFT code", "known_error": "In our tests on 61 crystals, our DFT code and VASP agreed within 0.05 eV on a centre and 1 point on a share nine times in ten, but another choice of orbitals often changes a share by 10 to 60% of itself, and typically moves a centre by 0.1 eV, or by 0.3 for an early metal's d and 0.7 for a metal's p."}, "notes": ["Our DFT code projects the states on free atoms' orbitals, made orthogonal by Löwdin's method, and our own script averages over energy, so counts and shares are approximate.", "A shell's centre is the mean energy of the middle 80% of its filled states, over all its element's atoms, and its marks are the means around their 10% and 90% points. Its count includes its share of the bonds, so a formally empty shell has one too.", "Energies are from the Fermi level, and states are counted down to −12 eV. A shell may have gaps between its marks, so its centre is a mean and needn't be a level. Weight in a distant band can pull a mark far out, and the centre too.", "Densities of states are of both spins, and are converged to about 5%, except beside narrow peaks and in dips. Those at the Fermi level are averaged over about 0.1 eV, so beside a steep edge they take in its tail.", "The rest of the states lies in shells that aren't named, such as most elements' outer s, or in no orbital, as between the atoms. Most metals' empty p shells aren't projected on, so their neighbours' counts and shares take in part of that weight.", "The empty d shells of Sr and Ca are projected on for the shares, and not for the counts.", "The d shells of Sr and Ca are wide enough to take in part of the neighbours' states, so their weight at the Fermi level can be too high."], "values": {"filled_shells": {"Ag 4d": {"electrons_per_atom": 9.9, "centre_eV": -4.96, "lower_mark_eV": -5.0, "upper_mark_eV": -4.9}}, "states_at_the_fermi_level_per_eV_per_atom": 0.73, "mean_states_per_eV_per_atom_in_ranges_from_the_fermi_level": {"−1.5 to 0 eV": 0.52, "−0.3 to 0 eV": 0.64, "0 to 0.3 eV": 0.88, "0 to 1.5 eV": 1.14}, "shares_at_the_fermi_level_percent": {"Sr 4d": 32, "Ca 3d": 29, "Ag 4d": 1, "the rest": 38}, "states_at_the_fermi_level_per_eV_per_atom_of_its_element": {"Sr 4d": 0.69, "Ca 3d": 0.64, "Ag 4d": 0.027}}, "structure": {"cell": {"a": 8.467, "b": 4.805, "c": 10.013}, "sites": [["Sr", "4c", 0.0258, 0.25, 0.1727], ["Ca", "4c", 0.1438, 0.25, 0.5639], ["Ag", "4c", 0.2693, 0.25, 0.8727]], "relaxed_in": "r²SCAN", "starting_structure": "a guess, made by putting other elements into another crystal's structure, and relaxing or resizing it with learned potentials"}, "ground_state": {"method": "r²SCAN", "program": "our DFT code", "energy_above_hull_meV_per_atom": 8, "magnetic_order": "none"}, "notes_on_the_results": {"notes": ["Within 1.5 eV of the Fermi level the density of states, per eV and atom and averaged over about 0.1 eV, is highest (1.58) at +1.25 eV. Within 1.5 eV of the Fermi level it is lowest (0.39) at −0.70 eV."]}, "run_times": {"this_property": ["Our DFT code, r²SCAN single point with density of states, 2 runs (12 atoms, 160 k-points, 784-point k-mesh for the density of states): 32 s to 2.0 min each on 16 vCPUs.", "Of these, the runs added for the analysis of the shells (methods run: r²SCAN) used 32 vCPU-minutes.", "Of these, the runs added for the analysis of the Fermi level (methods run: r²SCAN) used 8.5 vCPU-minutes.", "A calculation may also rest on runs that weren't added for it."]}}